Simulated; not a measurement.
{"series": "Triangular islands of 15 atoms on their own metals' close-packed faces", "what_changes": "the metal", "about": "These values are gathered from the members' own records, and the series may have further members that aren't given here. A pair of members is compared in the methods that have both. The methods disagree on it if two put it in opposite orders, each by more than any stated margin, and it's otherwise too close to tell if one is within that margin. Signs are counted likewise. A percentage is null where the mean size is within the margin. Agreement between methods doesn't show that they're right.", "quantities": [{"quantity": "the energy with A steps less that with B steps, in meV for each atomic length of outline", "methods_and_checks": [{"for": ["Co(0001)"], "about": "Single points in VASP on PBEsol's structures, each stretched to the method's own bulk lattice, at 0 K and with no reconstruction. They haven't been checked against measurements. For cobalt, r²SCAN+rVV10 may be unreliable. Unlike PBEsol, RPBE and the LDA, it puts the fcc crystal below the hcp one in our runs, and its energies of steps on fcc Co(100) are 53 to 71% above PBEsol's."}, {"for": ["Cu(111)", "Ir(111)", "Rh(111)", "Ru(0001)", "Ti(0001)"], "about": "Single points in VASP on PBEsol's structures, each stretched to the method's own bulk lattice, at 0 K and with no reconstruction. They haven't been checked against measurements."}], "members": [{"member": "Co(0001)", "note": "The single points leave forces of up to 0.30 eV/Å in r²SCAN+rVV10, so relaxing further in that method would change the energy more than usual.", "r²SCAN+rVV10": 21.8, "PBEsol": 42.1, "RPBE": 37.1}, {"member": "Cu(111)", "r²SCAN+rVV10": 7.9, "PBEsol": 6.6, "RPBE": 5.0}, {"member": "Ir(111)", "r²SCAN+rVV10": 70.1, "PBEsol": 62.7, "RPBE": 66.8}, {"member": "Rh(111)", "note": "This metal is nearly magnetic, and spin wasn't tried, so r²SCAN+rVV10's values may not be of its lowest state.", "r²SCAN+rVV10": 43.5, "PBEsol": 38.8, "RPBE": 38.9}, {"member": "Ru(0001)", "r²SCAN+rVV10": 112.8, "PBEsol": 100.6, "RPBE": 96.6}, {"member": "Ti(0001)", "note": "In r²SCAN+rVV10, spin lowered most clean stepped slabs of this surface. It wasn't tried here, so that method's values may not be of its lowest state.", "r²SCAN+rVV10": 4.6, "PBEsol": 0.8, "RPBE": 0.6}], "agreement": {"margin": 3.0, "all methods": {"on_each_member's_sign": {"agree": 5, "disagree": 0, "too_close_to_tell": 1}, "on_each_pair's_order": {"agree": 14, "disagree": 1}}, "PBEsol against r²SCAN+rVV10": {"on_each_member's_sign": {"agree": 5, "disagree": 0, "too_close_to_tell": 1}, "on_each_pair's_order": {"agree": 14, "disagree": 1}, "mean_difference": -1.52, "mean_absolute_difference_as_percent_of_the_mean_size": 19.1, "mean_absolute_difference_in_changes_between_members_as_percent_of_their_mean_size": 24.2}, "RPBE against r²SCAN+rVV10": {"on_each_member's_sign": {"agree": 5, "disagree": 0, "too_close_to_tell": 1}, "on_each_pair's_order": {"agree": 14, "disagree": 0, "too_close_to_tell": 1}, "mean_difference": -2.62, "mean_absolute_difference_as_percent_of_the_mean_size": 17.8, "mean_absolute_difference_in_changes_between_members_as_percent_of_their_mean_size": 21.8}}}]}